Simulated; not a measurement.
{"subject": "Diffusion of H along the coincidence interface of Mo(110) with Si-terminated 3C-SiC(111)", "series": ["Solutes and the host's own atoms diffusing along the coincidence interface of Mo(110) with Si-terminated 3C-SiC(111), in which the moving element changes", "Diffusion of H along interfaces of Mo (bcc), in which the liner or cap changes"], "method": "Plane-wave PAW r²SCAN, at a cutoff of 510 eV, with no spin–orbit coupling, zero-point energy, tunnelling or entropy. The periodic cell has 150 sites and one defect, 8.2 Å from its images. Its size is fixed, as are the atoms at its second interface, 13.0 Å away through the Mo and 10.1 Å on the other side. The perfect crystal's cell has 128 sites, and meshes that are about as dense. A learned potential proposed the defect's forms and the hops between them, some of several atoms at once, from 4.5 Å into the Mo, where heights are negative, to 1.0 Å beyond the interface. The guest wasn't tried on the sites of the SiC or inside that, where it may lie lower. An optimiser of ours then relaxed on r²SCAN's forces the forms that might be lowest, and the forms and saddles of the lowest routes, aiming at 0.03 eV/Å, on 5 k-points and with a Gaussian smearing of 0.25 eV. Those runs had no spin. Hops in which atoms pass from site to site in a ring round the cell were left out. Each relaxed hop was traced from end to end, in steps that move no atom by more than about 0.7 Å, so a short one may have no points but its ends and its top. No frequencies were calculated. Each energy is a single point on 30 k-points, with a search for lower electronic states, extrapolated from a smearing of 0.15 eV. There the program solves a few k-points and interpolates to the rest, and the search's trials take a coarser mesh. The other methods are such single points on r²SCAN's deciding structures, on 30 k-points, scaled to their own volume of Mo: PBEsol (480 eV, lengths × 0.9932) and RPBE (480 eV, lengths × 1.008). Lengths, charges and moments are r²SCAN's. A route is a chain of hops that carries H on without end, at least partly along the named direction, and its migration barrier is its highest point over that defect's lowest form. Each activation energy counts from the lowest state in its own cell, so where the interface binds the mover it can have a higher one than the crystal and still carry more. An activation energy adds the cost of forming that defect from the lowest state of H in the same cell, with the host's atoms taken from or given to the perfect crystal. H was made to travel only as an interstitial.", "known_errors": "In random cases without a gap, a second search, twice as hard and on another potential, changed the easiest direction's value by 0.03 eV on average (2% of the mean value), and by over 0.1 eV in 4 of 32, and the other direction's by 0.02 eV on average (1% of the mean value), and by over 0.1 eV in 3 of 32. In tests, mostly of metals' grain boundaries, a new search in a cell of about twice the area changed the easiest direction's value by 0.15 eV on average (8% of the mean value), and by over 0.1 eV in 7 of 12, and the other direction's by 0.13 eV on average (6% of the mean value), and by over 0.1 eV in 3 of 11. One ordered boundary or interface at 0 K isn't a real one, which is more disordered and has many routes.", "lab_check": "This sort missed its lab check, of activation energies along wires' interfaces. Differences between liners or caps were off by 0.39 eV, or 128% of their measured size. Real liners and caps are often amorphous, and ours are crystals.", "clean_interface": {"method": "r²SCAN", "surface_cells_of_wire_and_partner": [6, 5], "angle_between_their_shortest_lattice_vectors_deg": 19.5, "wire_strain_percent": 0, "partner_principal_strains_percent": [2.3, 0.2], "wire_thickness_A": 13.0, "partner_thickness_A": 10.2, "wire_atoms_in_a_full_layer": 12, "wire_atoms_added_at_the_interface": -2, "wires_outer_layers": [{"atoms": 10, "spacing_from_the_partners_first_layer_A": 1.9}], "pairs_across_the_interface": {"Mo-C": {"shortest_A": 2.52, "within_2.76_A": {"pairs_per_nm2": 11.9, "mean_A": 2.53}}, "Mo-Si": {"shortest_A": 2.52, "within_3.18_A": {"pairs_per_nm2": 35.6, "mean_A": 2.62}}}, "work_of_separation_J_m2": 4.15, "parted_face": "The faces keep the interface's own arrangement or number of atoms, so they aren't both perfect.", "work_of_adhesion_against_a_perfect_face_J_m2": 3.71, "work_of_parting_one_layer_within_the_wire_J_m2": 5.89, "found_by": "learned potentials' searches over translations and the number of the wire's atoms, with the lowest forms relaxed in r²SCAN. The orientation and termination were chosen, and the interface was kept sharp."}, "in_the_perfect_crystal": [{"defect": "H on a site", "searched": {"PET-MAD": {"starts": 5, "forms": 1}, "r²SCAN": {"forms": 1}}, "forms": [{"form": "A", "H": {"neighbours_A": {"Mo": [1.88, 2.21, 2.23, 2.26, 2.28]}, "next_atom_beyond_those_A": 3.34, "Voronoi_volume_A3": 13.6, "from_the_nearest_Mo_site_A": 1.26, "Bader_charge_e": -0.41}, "over_the_lowest_form_eV": {"r²SCAN": 0.0}}], "lowest_form_over_the_lowest_state_of_H_here_eV": {"r²SCAN": 2.03, "PBEsol": 1.92, "RPBE": 1.8}}, {"defect": "H as an interstitial", "searched": {"PET-MAD": {"starts": 18, "forms": 1, "paths": 12}, "r²SCAN": {"forms": 1, "paths": 2, "further_tops_looked_at": 1}}, "forms": [{"form": "A", "H": {"neighbours_A": {"Mo": [1.83, 1.83, 1.83, 1.83]}, "next_atom_beyond_those_A": 2.85, "Voronoi_volume_A3": 8.8, "Bader_charge_e": -0.56}, "over_the_lowest_form_eV": {"r²SCAN": 0.0}}], "lowest_form_over_the_lowest_state_of_H_here_eV": {"r²SCAN": 0.0, "PBEsol": 0.0, "RPBE": 0.0}, "main_hops": [{"hop": 1, "between_forms": ["A", "A"], "atoms_that_move_A": [["H", 1.11]], "H_at_the_top": {"neighbours_A": {"Mo": [1.77, 1.77, 1.82]}, "next_atom_beyond_those_A": 2.28, "Voronoi_volume_A3": 8.8, "Bader_charge_e": -0.54}, "top_over_its_two_ends_eV": {"r²SCAN": [0.17, 0.17]}, "top_over_the_lowest_form_eV": {"r²SCAN": 0.17}}], "lowest_route_in_any_direction": {"hops_in_a_repeat": 3, "repeat_A": 2.74, "highest_hop": 1, "migration_barrier_eV": {"r²SCAN": 0.17, "PBEsol": 0.16, "RPBE": 0.16}}}], "at_the_interface": [{"defect": "H on a site", "searched": {"PET-MAD": {"starts": 27, "forms": 14}, "r²SCAN": {"forms": 3}}, "forms": [{"form": "A", "H": {"height_A": -1.97, "neighbours_A": {"Mo": [1.98, 2.0, 2.04, 2.12]}, "next_atom_beyond_those_A": 2.89, "Voronoi_volume_A3": 13.4, "from_the_nearest_Mo_site_A": 1.41, "Bader_charge_e": -0.46}, "over_the_lowest_form_eV": {"r²SCAN": 0.0}}, {"form": "B", "H": {"height_A": -1.36, "neighbours_A": {"Mo": [1.91, 1.93, 1.97]}, "next_atom_beyond_those_A": 2.71, "Voronoi_volume_A3": 13.4, "from_the_nearest_Mo_site_A": 1.58, "Bader_charge_e": -0.45}, "over_the_lowest_form_eV": {"r²SCAN": 0.12}}], "lowest_form_over_the_lowest_state_of_H_here_eV": {"r²SCAN": 0.89, "PBEsol": 1.03, "RPBE": 0.85}}, {"defect": "H as an interstitial", "searched": {"PET-MAD": {"starts": 182, "forms": 46, "paths": 456}, "r²SCAN": {"forms": 10, "paths": 9, "further_tops_looked_at": 7}}, "forms": [{"form": "A", "H": {"height_A": -1.74, "neighbours_A": {"Mo": [1.96, 2.02, 2.04, 2.06, 2.21]}, "next_atom_beyond_those_A": 2.71, "Voronoi_volume_A3": 10.4, "Bader_charge_e": -0.49}, "over_the_lowest_form_eV": {"r²SCAN": 0.0}}, {"form": "B", "H": {"height_A": -1.85, "neighbours_A": {"Mo": [2.01, 2.05, 2.06, 2.08, 2.17, 2.34]}, "next_atom_beyond_those_A": 3.16, "Voronoi_volume_A3": 9.9, "Bader_charge_e": -0.46}, "over_the_lowest_form_eV": {"r²SCAN": 0.01}}, {"form": "C", "H": {"height_A": -1.97, "neighbours_A": {"Mo": [2.02, 2.05, 2.09, 2.09, 2.11, 2.13]}, "next_atom_beyond_those_A": 2.94, "Voronoi_volume_A3": 9.2, "Bader_charge_e": -0.44}, "over_the_lowest_form_eV": {"r²SCAN": 0.06}}, {"form": "D", "H": {"height_A": -1.98, "neighbours_A": {"Mo": [1.98, 2.03, 2.04, 2.12, 2.23, 2.25]}, "next_atom_beyond_those_A": 2.94, "Voronoi_volume_A3": 9.7, "Bader_charge_e": -0.44}, "over_the_lowest_form_eV": {"r²SCAN": 0.08}}, {"form": "E", "H": {"height_A": -1.51, "neighbours_A": {"Mo": [1.9, 1.92, 1.95, 1.97]}, "next_atom_beyond_those_A": 2.45, "Voronoi_volume_A3": 10.2, "Bader_charge_e": -0.52}, "over_the_lowest_form_eV": {"r²SCAN": 0.1}}, {"form": "F", "H": {"height_A": -1.81, "neighbours_A": {"Mo": [1.94, 1.97, 1.98, 1.99, 2.29]}, "next_atom_beyond_those_A": 2.77, "Voronoi_volume_A3": 9.9, "Bader_charge_e": -0.47}, "over_the_lowest_form_eV": {"r²SCAN": 0.14}}, {"form": "G", "H": {"height_A": -1.89, "neighbours_A": {"Mo": [1.83, 1.85, 1.89, 1.92]}, "next_atom_beyond_those_A": 2.86, "Voronoi_volume_A3": 9.4, "Bader_charge_e": -0.54}, "over_the_lowest_form_eV": {"r²SCAN": 0.32}}, {"form": "H", "H": {"height_A": -1.46, "neighbours_A": {"Mo": [1.82, 1.88, 1.88, 1.93]}, "next_atom_beyond_those_A": 2.46, "Voronoi_volume_A3": 9.5, "Bader_charge_e": -0.5}, "over_the_lowest_form_eV": {"r²SCAN": 0.37}}], "lowest_form_over_the_lowest_state_of_H_here_eV": {"r²SCAN": 0.0, "PBEsol": 0.0, "RPBE": 0.0}, "main_hops": [{"hop": 1, "between_forms": ["A", "F"], "atoms_that_move_A": [["H", 1.96]], "H_at_the_top": {"height_A": -1.66, "neighbours_A": {"Mo": [1.82, 1.82, 1.89]}, "next_atom_beyond_those_A": 2.61, "Voronoi_volume_A3": 10.7, "Bader_charge_e": -0.46}, "top_over_its_two_ends_eV": {"r²SCAN": [0.46, 0.32]}, "top_over_the_lowest_form_eV": {"r²SCAN": 0.46}}, {"hop": 2, "between_forms": ["H", "B"], "atoms_that_move_A": [["H", 1.7]], "H_at_the_top": {"height_A": -1.51, "neighbours_A": {"Mo": [1.78, 1.8, 1.8]}, "next_atom_beyond_those_A": 2.41, "Voronoi_volume_A3": 10.1, "Bader_charge_e": -0.48}, "top_over_its_two_ends_eV": {"r²SCAN": [0.09, 0.46]}, "top_over_the_lowest_form_eV": {"r²SCAN": 0.47}}, {"hop": 3, "between_forms": ["E", "D"], "atoms_that_move_A": [["H", 2.01]], "H_at_the_top": {"height_A": -1.65, "neighbours_A": {"Mo": [1.79, 1.81, 1.85]}, "next_atom_beyond_those_A": 2.52, "Voronoi_volume_A3": 10.4, "Bader_charge_e": -0.46}, "top_over_its_two_ends_eV": {"r²SCAN": [0.38, 0.4]}, "top_over_the_lowest_form_eV": {"r²SCAN": 0.48}}, {"hop": 4, "between_forms": ["G", "H"], "atoms_that_move_A": [["H", 1.12]], "H_at_the_top": {"height_A": -1.66, "neighbours_A": {"Mo": [1.8, 1.81, 1.83]}, "next_atom_beyond_those_A": 2.33, "Voronoi_volume_A3": 9.5, "Bader_charge_e": -0.5}, "top_over_its_two_ends_eV": {"r²SCAN": [0.18, 0.12]}, "top_over_the_lowest_form_eV": {"r²SCAN": 0.49}}], "lowest_route_along_[-111]": {"hops_in_a_repeat": 9, "repeat_A": {"[-111]": 8.18, "[1-12]": 7.72}, "highest_hop": 4, "migration_barrier_eV": {"r²SCAN": 0.49, "PBEsol": 0.51, "RPBE": 0.46}}, "lowest_route_along_[1-12]": {"hops_in_a_repeat": 9, "repeat_A": {"[-111]": 8.18, "[1-12]": 7.72}, "highest_hop": 4, "migration_barrier_eV": {"r²SCAN": 0.49, "PBEsol": 0.51, "RPBE": 0.46}}}], "result": {"in the perfect crystal": {"carried_in_r²SCAN_by": "H as an interstitial", "activation_energy_eV": {"r²SCAN": 0.17, "PBEsol": 0.16, "RPBE": 0.16}}, "along [-111]": {"carried_in_r²SCAN_by": "H as an interstitial", "activation_energy_eV": {"r²SCAN": 0.49, "PBEsol": 0.51, "RPBE": 0.46}}, "along [1-12]": {"carried_in_r²SCAN_by": "H as an interstitial", "activation_energy_eV": {"r²SCAN": 0.49, "PBEsol": 0.51, "RPBE": 0.46}}, "segregation_energy_eV_negative_if_bound": {"r²SCAN": -0.75, "PBEsol": -0.8, "RPBE": -0.71}, "easiest_top_over_the_lowest_state_in_the_perfect_crystal_eV": {"r²SCAN": -0.26, "PBEsol": -0.28, "RPBE": -0.25}, "easiest_direction_less_the_perfect_crystal_eV": {"r²SCAN": 0.32, "PBEsol": 0.35, "RPBE": 0.3}, "agreement": "The methods agree on the sign. In r²SCAN, PBEsol and RPBE the activation energy is higher along the interface. They span 0.05 eV, or 14% of the largest.", "with_the_segregation_energy_counted": {"about": "That difference plus the segregation energy is the change in the activation energy of the flux of H, while it's dilute and in equilibrium with the perfect crystal. A strongly bound one soon fills its sites, and then gains less.", "easiest_direction_less_the_perfect_crystal_eV": {"r²SCAN": -0.43, "PBEsol": -0.44, "RPBE": -0.41}, "agreement": "The methods agree on the sign. In r²SCAN, PBEsol and RPBE that flux has a lower activation energy along the interface. They span 0.03 eV, or 7% of the largest."}, "log10_rates": {"about": "The common logarithm of (kT/h) exp(−E/kT), per second, with that activation energy as E. The prefactor is assumed, and entropies and correlation are left out, so it may be off by a few powers of ten.", "at_100_C": {"easiest direction": {"r²SCAN": 6.3, "PBEsol": 6.0, "RPBE": 6.7, "spread": 0.7}, "perfect crystal": {"r²SCAN": 10.6, "PBEsol": 10.7, "RPBE": 10.7, "spread": 0.1}}, "at_400_C": {"easiest direction": {"r²SCAN": 9.5, "PBEsol": 9.3, "RPBE": 9.7, "spread": 0.4}, "perfect crystal": {"r²SCAN": 11.9, "PBEsol": 11.9, "RPBE": 11.9, "spread": 0.0}}}}, "structures": {"of": "H as an interstitial, at the interface, relaxed in r²SCAN", "cell_A": [[-2.7286, 7.7175, 0.0], [-10.9142, 0.0, 0.0], [0.1092, -0.5503, 23.1472]], "interface_at_z_A": 11.57, "symbols": "Mo Mo Mo Mo Mo Mo Mo Mo Mo Mo Mo Mo Si Si Si Si Si Si Si Si Si Si C C C C C C C C C C Mo Mo Mo Mo Mo Mo Mo Mo Mo Mo Mo Mo Mo Mo Mo Mo Mo Mo Mo Mo Mo Mo Mo Mo Mo Mo Mo Mo Mo Mo Mo Mo Mo Mo Mo Mo Mo Mo Mo Mo Mo Mo Mo Mo Mo Mo Mo Mo Si Si Si Si Si Si Si Si Si Si C C C C C C C C C C Si Si Si Si Si Si Si Si Si Si C C C C C C C C C C Si Si Si Si Si Si Si Si Si Si C C C C C C C C C C Mo Mo Mo Mo Mo Mo Mo Mo Mo Mo H", "lowest_form_A": [[1.3, -2.69, 22.59], [3.32, -7.82, 22.62], [2.3, -5.28, 22.69], [4.06, -2.7, 22.7], [6.01, -7.83, 22.69], [5.06, -5.27, 22.64], [6.76, -2.69, 22.59], [8.78, -7.82, 22.62], [7.76, -5.28, 22.69], [9.51, -2.7, 22.7], [11.47, -7.83, 22.69], [10.52, -5.27, 22.64], [2.73, -4.57, 20.08], [2.73, -1.49, 20.02], [5.46, -6.15, 20.09], [5.44, -3.02, 20.08], [8.15, -7.68, 20.03], [8.19, -4.57, 20.08], [8.18, -1.49, 20.02], [10.92, -6.15, 20.09], [10.9, -3.02, 20.08], [2.69, -7.68, 20.03], [3.64, -3.02, 20.58], [6.36, -7.69, 20.55], [6.38, -4.57, 20.77], [6.39, -1.48, 20.67], [9.07, -6.13, 20.8], [9.09, -3.02, 20.58], [11.82, -7.69, 20.55], [11.84, -4.57, 20.77], [0.93, -1.48, 20.67], [3.62, -6.13, 20.8], [11.29, -3.42, 1.71], [10.4, -0.85, 1.72], [12.23, -5.99, 1.68], [3.1, -3.44, 1.67], [2.19, -0.87, 1.72], [4.04, -6.0, 1.72], [5.83, -3.42, 1.71], [4.95, -0.85, 1.72], [6.78, -5.99, 1.68], [8.55, -3.44, 1.67], [7.64, -0.87, 1.72], [9.5, -6.0, 1.72], [10.4, -4.71, 3.92], [9.48, -2.13, 3.94], [11.3, -7.29, 3.95], [2.2, -4.71, 3.93], [1.31, -2.15, 3.93], [3.11, -7.28, 3.93], [4.94, -4.71, 3.92], [4.03, -2.13, 3.94], [5.84, -7.29, 3.95], [7.66, -4.71, 3.93], [6.76, -2.14, 3.93], [8.56, -7.28, 3.93], [9.47, -5.99, 6.15], [8.6, -3.43, 6.15], [7.66, -0.85, 6.14], [12.21, -5.99, 6.15], [11.31, -3.43, 6.16], [10.4, -0.86, 6.15], [4.01, -5.99, 6.14], [3.14, -3.43, 6.14], [2.2, -0.85, 6.14], [6.75, -5.99, 6.15], [5.85, -3.43, 6.16], [4.94, -0.86, 6.15], [8.51, -7.3, 8.42], [7.71, -4.73, 8.41], [6.83, -2.22, 8.39], [11.2, -7.23, 8.37], [10.38, -4.7, 8.42], [9.55, -2.09, 8.41], [3.03, -7.3, 8.41], [2.25, -4.73, 8.41], [1.38, -2.24, 8.39], [5.77, -7.24, 8.34], [4.93, -4.7, 8.41], [4.09, -2.09, 8.41], [2.67, -7.66, 12.56], [2.65, -4.59, 12.53], [2.66, -1.51, 12.52], [5.41, -6.13, 12.52], [5.37, -3.04, 12.52], [8.14, -7.66, 12.56], [8.11, -4.59, 12.52], [8.11, -1.5, 12.52], [10.87, -6.14, 12.52], [10.82, -3.05, 12.53], [3.59, -6.12, 13.14], [3.57, -3.05, 13.15], [6.31, -7.67, 13.15], [6.31, -4.58, 13.15], [6.31, -1.5, 13.16], [9.05, -6.12, 13.14], [9.03, -3.05, 13.15], [11.77, -7.67, 13.16], [11.76, -4.59, 13.15], [0.85, -1.5, 13.16], [0.87, -1.5, 15.05], [3.6, -6.13, 15.04], [3.6, -3.04, 15.04], [6.32, -7.68, 15.04], [6.32, -4.59, 15.04], [6.33, -1.5, 15.05], [9.06, -6.12, 15.04], [9.05, -3.04, 15.04], [11.78, -7.67, 15.05], [11.78, -4.59, 15.04], [4.52, -7.67, 15.64], [4.51, -4.58, 15.65], [4.52, -1.5, 15.64], [7.24, -6.13, 15.64], [7.24, -3.05, 15.64], [9.97, -7.67, 15.64], [9.97, -4.58, 15.65], [9.98, -1.5, 15.64], [12.7, -6.13, 15.65], [1.79, -3.05, 15.64], [1.8, -3.05, 17.54], [4.53, -7.67, 17.54], [4.52, -4.58, 17.56], [4.52, -1.5, 17.55], [7.25, -6.13, 17.56], [7.25, -3.05, 17.54], [9.98, -7.67, 17.54], [9.98, -4.58, 17.56], [9.98, -1.5, 17.55], [12.7, -6.13, 17.56], [2.71, -1.5, 18.11], [5.43, -6.12, 18.17], [5.46, -3.04, 18.16], [8.18, -7.67, 18.14], [8.16, -4.6, 18.17], [8.16, -1.5, 18.11], [10.89, -6.11, 18.17], [10.91, -3.04, 18.16], [2.73, -7.67, 18.14], [2.71, -4.6, 18.17], [8.9, -3.1, 10.6], [3.45, -3.11, 10.6], [6.16, -1.44, 10.64], [0.68, -1.48, 10.66], [6.52, -7.81, 10.64], [11.96, -7.8, 10.63], [9.14, -6.09, 10.62], [3.68, -6.08, 10.64], [6.3, -4.52, 10.63], [11.76, -4.54, 10.63], [1.74, 0.03, 9.84]], "top_of_the_easiest_route_A": [[1.3, -2.69, 22.59], [3.32, -7.82, 22.62], [2.3, -5.28, 22.69], [4.06, -2.7, 22.7], [6.01, -7.83, 22.69], [5.06, -5.27, 22.64], [6.76, -2.69, 22.59], [8.78, -7.82, 22.62], [7.76, -5.28, 22.69], [9.51, -2.7, 22.7], [11.47, -7.83, 22.69], [10.52, -5.27, 22.64], [2.73, -4.57, 20.08], [2.73, -1.49, 20.02], [5.46, -6.15, 20.09], [5.44, -3.02, 20.08], [8.15, -7.68, 20.03], [8.19, -4.57, 20.08], [8.18, -1.49, 20.02], [10.92, -6.15, 20.09], [10.9, -3.02, 20.08], [2.69, -7.68, 20.03], [3.64, -3.02, 20.58], [6.36, -7.69, 20.55], [6.38, -4.57, 20.77], [6.39, -1.48, 20.67], [9.07, -6.13, 20.8], [9.09, -3.02, 20.58], [11.82, -7.69, 20.55], [11.84, -4.57, 20.77], [0.93, -1.48, 20.67], [3.62, -6.13, 20.8], [11.28, -3.42, 1.71], [10.4, -0.86, 1.72], [12.23, -5.99, 1.68], [3.09, -3.44, 1.67], [2.18, -0.87, 1.71], [4.03, -6.01, 1.72], [5.82, -3.42, 1.71], [4.94, -0.85, 1.72], [6.77, -5.99, 1.68], [8.55, -3.44, 1.67], [7.64, -0.87, 1.72], [9.49, -6.01, 1.72], [10.38, -4.72, 3.91], [9.47, -2.14, 3.94], [11.29, -7.3, 3.94], [2.19, -4.72, 3.92], [1.3, -2.15, 3.93], [3.1, -7.29, 3.92], [4.93, -4.72, 3.92], [4.02, -2.14, 3.94], [5.83, -7.3, 3.94], [7.65, -4.72, 3.93], [6.75, -2.15, 3.93], [8.55, -7.29, 3.93], [9.45, -6.0, 6.15], [8.58, -3.45, 6.15], [7.64, -0.86, 6.14], [12.19, -6.01, 6.13], [11.28, -3.44, 6.15], [10.38, -0.87, 6.14], [4.0, -6.0, 6.14], [3.13, -3.44, 6.14], [2.18, -0.86, 6.14], [6.73, -6.0, 6.15], [5.83, -3.44, 6.16], [4.93, -0.86, 6.15], [8.49, -7.31, 8.42], [7.69, -4.74, 8.41], [6.82, -2.24, 8.39], [11.19, -7.26, 8.37], [10.37, -4.72, 8.41], [9.53, -2.1, 8.4], [3.02, -7.33, 8.41], [2.19, -4.75, 8.32], [1.35, -2.23, 8.37], [5.72, -7.25, 8.37], [4.92, -4.71, 8.41], [4.08, -2.08, 8.4], [2.69, -7.67, 12.57], [2.67, -4.58, 12.55], [2.67, -1.48, 12.53], [5.43, -6.13, 12.53], [5.39, -3.03, 12.53], [8.15, -7.66, 12.56], [8.12, -4.59, 12.53], [8.13, -1.5, 12.52], [10.88, -6.13, 12.52], [10.84, -3.03, 12.52], [3.61, -6.12, 13.15], [3.59, -3.04, 13.16], [6.33, -7.66, 13.17], [6.32, -4.58, 13.15], [6.33, -1.49, 13.16], [9.06, -6.12, 13.14], [9.04, -3.04, 13.14], [11.78, -7.67, 13.16], [11.78, -4.58, 13.14], [0.87, -1.5, 13.17], [0.88, -1.5, 15.06], [3.61, -6.12, 15.05], [3.6, -3.04, 15.05], [6.34, -7.67, 15.05], [6.33, -4.58, 15.04], [6.34, -1.5, 15.05], [9.06, -6.12, 15.04], [9.06, -3.04, 15.04], [11.79, -7.67, 15.05], [11.79, -4.58, 15.04], [4.53, -7.66, 15.64], [4.52, -4.58, 15.65], [4.53, -1.5, 15.65], [7.25, -6.12, 15.65], [7.25, -3.05, 15.64], [9.98, -7.66, 15.64], [9.98, -4.58, 15.65], [9.98, -1.5, 15.65], [12.71, -6.13, 15.65], [1.8, -3.05, 15.64], [1.8, -3.04, 17.55], [4.53, -7.67, 17.54], [4.53, -4.58, 17.56], [4.53, -1.5, 17.55], [7.25, -6.12, 17.56], [7.26, -3.04, 17.54], [9.99, -7.66, 17.54], [9.98, -4.58, 17.56], [9.99, -1.5, 17.55], [12.71, -6.12, 17.56], [2.71, -1.5, 18.11], [5.43, -6.11, 18.18], [5.46, -3.04, 18.16], [8.19, -7.66, 18.14], [8.17, -4.59, 18.17], [8.17, -1.5, 18.11], [10.89, -6.11, 18.17], [10.92, -3.04, 18.16], [2.73, -7.66, 18.14], [2.71, -4.59, 18.17], [8.92, -3.11, 10.61], [3.47, -3.03, 10.65], [6.19, -1.44, 10.64], [0.74, -1.45, 10.62], [6.53, -7.76, 10.63], [11.99, -7.8, 10.63], [9.15, -6.09, 10.62], [3.7, -6.16, 10.65], [6.31, -4.51, 10.63], [11.75, -4.53, 10.63], [3.05, -4.65, 9.91]]}, "run_times": ["search for forms and paths on the learned potential PET-MAD, 13 runs (128 to 151 atoms): 3 to 302 s each on 8 vCPUs (AMD EPYC, Intel Xeon).", "search for forms and paths on the learned potential PET-MAD (151 atoms): 3,268 s on 16 vCPUs (Intel Xeon).", "r²SCAN relaxations of forms, paths and saddles in the DFT code, 27 runs (128 to 151 atoms): 92 to 1,750 s each on 8 vCPUs (AMD EPYC, AMD EPYC 9755, Intel Xeon, Intel Xeon 6975P-C).", "r²SCAN single point, with a search for lower electronic states, in the DFT code, 15 runs (150 to 151 atoms): 35 to 46 s each on one H100.", "PBEsol stresses of the perfect crystal, for its lattice, in the DFT code (1 atoms): 5 s on 16 vCPUs (AMD EPYC).", "PBEsol single point, with a search for lower electronic states, in the DFT code, 6 runs (150 to 151 atoms): 21 to 30 s each on one H100.", "RPBE stresses of the perfect crystal, for its lattice, in the DFT code (1 atoms): 4 s on 16 vCPUs (AMD EPYC).", "RPBE single point, with a search for lower electronic states, in the DFT code, 6 runs (150 to 151 atoms): 22 to 33 s each on one H100.", "r²SCAN single point, with a search for lower electronic states, in the DFT code, 2 runs (128 atoms): 387 to 476 s each on 16 vCPUs (AMD EPYC).", "PBEsol single point, with a search for lower electronic states, in the DFT code, 3 runs (128 to 129 atoms): 30 to 31 s each on one H200.", "RPBE single point, with a search for lower electronic states, in the DFT code, 3 runs (128 to 129 atoms): 20 to 23 s each on one H200.", "r²SCAN single point, with a search for lower electronic states, in the DFT code, 2 runs (129 atoms): 32 to 33 s each on one H200.", "PBEsol single point, with a search for lower electronic states, in the DFT code (128 atoms): 217 s on 16 vCPUs (AMD EPYC).", "RPBE single point, with a search for lower electronic states, in the DFT code (128 atoms): 160 s on 16 vCPUs (AMD EPYC)."]}